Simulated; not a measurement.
{"formula": "Rb2NaTaS4", "space_group": "P-1", "property": "Bader charges", "method": {"name": "r²SCAN+rVV10, with Bader's analysis of the density", "program": "our DFT code", "known_error": "In our tests on over 100 crystals, our DFT code's and VASP's mean charges of an element differed by 0.01 e in the median, and by about 0.3 e at most, in perchlorates, where our DFT code's match a calculation with all the electrons."}, "notes": ["Sites are numbered by element in the order of the structure's list, and are given only where an element's atoms differ by 0.05 e or more.", "A Bader charge is not an oxidation state: in a salt it's usually smaller, and in an alloy it also counts how the atoms share the space.", "Our own script averages the atoms' charges, and gives any maximum of the density on a bond between two like atoms of a non-metal or metalloid to those atoms.", "The values leave out spin–orbit coupling.", "The remaining notes are on the crystal's structure and ground state.", "The gap in r²SCAN+rVV10 is typically 20 to 30% too narrow, by our tests."], "values": {"mean_charges_e": {"Rb": 0.84, "Na": 0.86, "Ta": 2.07, "S": -1.15}, "charges_of_unlike_sites_e": {"S1": -1.18, "S2": -1.1, "S3": -1.16, "S4": -1.16}, "mean_basin_volumes_Å3": {"Rb": 29.3, "Na": 9.5, "Ta": 14.7, "S": 38.0}}, "structure": {"cell": {"a": 7.063, "b": 7.082, "c": 9.47, "alpha": 92.19, "beta": 93.71, "gamma": 95.66}, "sites": [["Rb", "2i", 0.2053, 0.1329, 0.1535], ["Rb", "2i", 0.2664, 0.7063, 0.5029], ["Na", "2i", 0.2709, 0.6206, 0.9712], ["Ta", "2i", 0.261, 0.2291, 0.7333], ["S", "2i", 0.0009, 0.3349, 0.8294], ["S", "2i", 0.217, 0.2002, 0.4952], ["S", "2i", 0.3129, 0.946, 0.826], ["S", "2i", 0.4886, 0.5474, 0.2129]], "relaxed_in": "r²SCAN+rVV10", "starting_structure": "a guess, made by putting other elements into another crystal's structure, and relaxing or resizing it with learned potentials"}, "ground_state": {"method": "r²SCAN+rVV10", "program": "our DFT code", "energy_above_hull_meV_per_atom": 0, "magnetic_order": "none"}, "run_times": {"this_property": ["Our DFT code, r²SCAN+rVV10 single point with Bader charges (16 atoms, 90 k-points): 32 s on 16 vCPUs (Intel Xeon)."]}}